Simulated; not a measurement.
{"title": "Re dissolved in NbB₂", "series": ["Guests in NbB₂, between the sites", "Guests in NbB₂, on the Nb site", "Re in conducting borides, oxides and phosphides, between the sites", "Re in conducting borides, oxides and phosphides, on a metal's site"], "method": "Plane-wave PAW DFT in our DFT code, in a neutral periodic cell of the ideal crystal, of fixed size, at 0 K, with no zero-point energy or spin–orbit coupling. The learned potential PET-OMat-S 1.0 proposed starting structures, and gives none of the values. r²SCAN relaxed them with quicker settings: a 2×2×2 k-mesh, a smearing of 0.2 eV, coarser grids, larger cores for a host's late metals, and plane waves that fade out around 390 eV. r²SCAN's energies are single points at those structures, on a 6×6×5 mesh (interpolated from a coarser one) with that cutoff at 450 eV and a search for lower electronic and magnetic states, and are extrapolated from a smearing of 0.1 eV to none. PBEsol, RPBE and optB86b-vdW gave single points on the coarse mesh, with spin only where r²SCAN has moments and with those structures stretched to each one's own lattice, and take r²SCAN's correction for the mesh.", "definitions": "A solution energy is that of putting one guest atom in the crystal, and is positive where that costs energy. The guest comes from hexagonal close-packed Re. A removed host atom joins its own pure element (body-centred cubic Nb; α-rhombohedral B), so energies for different sites aren't for one equilibrium. A relaxation volume is by how much the defect would swell the crystal at a fixed shape (which the bulk modulus also assumes), from the cell's pressure. The strain energy is roughly what that swelling would take off the solution energy, and hasn't been taken off.", "known_errors": "These solution energies haven't been checked against measurements. In tests, a final mesh 1.6 times as dense moved 9 solution energies by 0.03 eV on average (0.9% of their size, and 0.06 eV at most). Cells of twice the size moved 15 solution energies by 0.05 eV on average (1.4% of their size, and 0.19 eV at most). VASP in our DFT code's place moved 9 solution energies by 0.01 eV on average (0.3% of their size, and 0.03 eV at most).", "host": {"name": "NbB₂", "structure": "AlB₂ type", "space_group": "P6/mmm (191)", "r²SCAN lattice constants, Å": [3.102, 3.102, 3.324], "r²SCAN bulk modulus, GPa": 297, "supercell": "192 sites, at least 12.41 Å from their images", "formation energy, eV per atom": {"r²SCAN": -0.75, "PBEsol": -0.79, "RPBE": -0.71, "optB86b-vdW": -0.74}, "r²SCAN mean Bader charges, e": {"Nb": 1.42, "B": -0.71}}, "sites": {"on the Nb site": {"solution energy, eV": {"against pure Nb": {"r²SCAN": 2.98, "PBEsol": 2.99, "RPBE": 2.85, "optB86b-vdW": 2.94}}, "agreement": "r²SCAN, PBEsol, RPBE and optB86b-vdW put it from 2.85 to 2.99 eV, a spread of 5% of r²SCAN's value.", "in r²SCAN": {"guest's nearest atoms' distances, Å": {"B": [2.26, 2.26, 2.26, 2.26, 2.26, 2.26, 2.64, 2.64, 2.64, 2.64, 2.64, 2.64]}, "guest's Bader charge, e": 0.48, "guest's Bader volume, Å³": 13.9, "guest's moment, μB": 0.0, "relaxation volume, Å³": -0.8, "those distances in the perfect crystal, Å": {"B": [2.44, 2.44, 2.44, 2.44, 2.44, 2.44, 2.44, 2.44, 2.44, 2.44, 2.44, 2.44], "Nb": [3.1, 3.1, 3.1, 3.1, 3.1, 3.1]}, "guest's distance from the site, Å": 0.32, "largest move of a host atom, Å": 0.06, "strain energy of the fixed cell, eV": 0.0, "atoms around the guest (x y z from it, Å)": "B 0.00 -1.80 1.36; B 0.00 1.80 1.36; B 1.56 -0.90 1.36; B -1.56 -0.90 1.36; B 1.56 0.90 1.36; B -1.56 0.90 1.36; B 0.00 1.76 -1.97; B 0.00 -1.76 -1.97; B 1.52 -0.88 -1.97; B 1.52 0.88 -1.97; B -1.52 0.88 -1.97; B -1.52 -0.88 -1.97; Nb 0.00 0.00 3.01; Nb 1.55 -2.68 -0.33; Nb -1.55 -2.68 -0.33; Nb 1.55 2.68 -0.33; Nb -1.55 2.68 -0.33; Nb 3.10 0.00 -0.33; Nb -3.10 0.00 -0.33"}}, "added, as an interstitial": {"solution energy, eV": {"r²SCAN": 8.57, "PBEsol": 8.94, "RPBE": 8.36, "optB86b-vdW": 8.56}, "agreement": "r²SCAN, PBEsol, RPBE and optB86b-vdW put it from 8.36 to 8.94 eV, a spread of 7% of r²SCAN's value.", "in r²SCAN": {"form": "The guest is on a site of B, 0.05 Å from its centre. Empty or shared site: B (1.7 Å from the guest). An atom of B (2.0 Å from the guest) lies off the sites, 1.55 Å from an atom of B. An atom of B (2.0 Å from the guest) lies off the sites, 1.55 Å from an atom of B.", "guest's nearest atoms' distances, Å": {"B": [2.0, 2.0, 2.04, 2.04]}, "guest's moment, μB": 0.0, "relaxation volume, Å³": 26.5, "atoms around the guest (x y z from it, Å)": "B 1.70 1.06 0.00; B -1.70 1.06 0.00; B 0.00 -1.89 0.78; B 0.00 -1.89 -0.78; Nb 0.00 1.91 1.82; Nb 0.00 1.91 -1.82; Nb 1.64 -0.86 1.90; Nb 1.64 -0.86 -1.91; Nb -1.64 -0.86 1.91; Nb -1.64 -0.86 -1.91; B 1.45 -2.63 0.00; B -1.45 -2.63 0.00; B 3.12 0.05 0.00; B -3.12 0.05 0.00; B 1.57 2.78 0.00; B -1.57 2.78 0.00; B 0.00 0.05 3.39; B 0.00 0.05 -3.39; B -3.04 -1.72 0.00; B 3.04 -1.72 0.00", "strain energy of the fixed cell, eV": 0.37}}}, "notes_on_the_results": {"doubts": ["In r²SCAN this ideal crystal would gain by forming vacancies at any chemical potentials, so a real one probably differs from it, and nothing is given for an equilibrium."]}, "run_times": ["r²SCAN relaxation of the perfect supercell, in our DFT code (192 atoms): 84 s on 16 vCPUs (AMD EPYC).", "r²SCAN single points at the full cutoff, on the fine mesh with a search for lower electronic states, and on the coarse mesh, in our DFT code (192 atoms): 915 s on 16 vCPUs (AMD EPYC).", "single points in PBEsol, RPBE, optB86b-vdW, in our DFT code (192 atoms): 191 s on 8 vCPUs (AMD EPYC).", "relaxations of a reference crystal or molecule in each functional, in our DFT code, 8 runs (1 to 36 atoms): 4 to 37 s each on 8 vCPUs (AMD EPYC).", "a search for single sites' forms with the learned potential PET-OMat-S 1.0, which only proposes structures (192 atoms): 92 s on 4 vCPUs (AMD EPYC).", "r²SCAN relaxations of one site, in our DFT code (192 atoms): 423 s on 8 vCPUs (AMD EPYC 9755).", "r²SCAN single points at the full cutoff, on the fine mesh with a search for lower electronic states, and on the coarse mesh, in our DFT code, 7 runs (192 to 193 atoms): 34 to 42 s each on one H100.", "single points in PBEsol, RPBE, optB86b-vdW, in our DFT code, 2 runs (192 to 193 atoms): 12 to 41 s each on one H100.", "a search for forms and paths with the learned potential PET-OMat-S 1.0, which only proposes structures (193 atoms): 3,643 s on 8 vCPUs (Intel Xeon).", "a stretch of the search for the lowest path, which is many r²SCAN relaxations and elastic bands, in our DFT code (193 atoms): 467 s on one H100."]}